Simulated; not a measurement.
{"series": "added HX (0.8 per nm², or 1/3 for each (1×1) cell of the unreconstructed face), on hydroxylated monoclinic HfO₂(-111), with 2.3 terminal OH and 2.3 bridging OH per nm²", "what_changes": "the halogen X", "about": "These values are gathered from the members' own records, and the series may have further members that aren't given here. A pair of members is compared in the methods that have both. The methods disagree on it if two put it in opposite orders, each by more than any stated margin, and it's otherwise too close to tell if one is within that margin. Signs are counted likewise. A percentage is null where the mean size is within the margin. Agreement between methods doesn't show that they're right.", "quantities": [{"quantity": "the mean energy of HX(g) → HX(surface, split or whole), in eV", "methods_and_checks": ["r²SCAN+rVV10, on the lowest structures that a search on learned potentials and DFT's relaxations found. A mean or a change counts from the starting surface. RPBE, rev-vdW-DF2 and HSE06 are single points on the r²SCAN+rVV10 structures and lattice, and of those only rev-vdW-DF2 has dispersion. The cell keeps the untreated lattice, so a modified layer can be strained. Energies have no zero-point, thermal or spin–orbit terms, and none is a barrier. These values haven't been checked against measurements."], "members": [{"member": "F", "note": "The added atoms lie on the surface, and break none of its back bonds. Still whole: 0 of the 1 HF. Formed, and still on the surface: 1 H₂O (1 bonded to an atom of the surface).", "r²SCAN+rVV10": -2.04, "RPBE": -1.5, "rev-vdW-DF2": -1.82, "HSE06": -1.8}, {"member": "Cl", "note": "The added atoms lie on the surface, and break none of its back bonds. Still whole: 0 of the 1 HCl. Formed, and still on the surface: 1 H₂O (1 bonded to an atom of the surface).", "r²SCAN+rVV10": -1.93, "RPBE": -1.27, "rev-vdW-DF2": -1.71, "HSE06": -1.68}], "agreement": {"margin": 0.03, "all methods": {"on_each_member's_sign": {"agree": 2, "disagree": 0}, "on_each_pair's_order": {"agree": 1, "disagree": 0}}, "RPBE against r²SCAN+rVV10": {"on_each_member's_sign": {"agree": 2, "disagree": 0}, "on_each_pair's_order": {"agree": 1, "disagree": 0}, "mean_difference": 0.6, "mean_absolute_difference_as_percent_of_the_mean_size": 30.2, "mean_absolute_difference_in_changes_between_members_as_percent_of_their_mean_size": 109.1}, "rev-vdW-DF2 against r²SCAN+rVV10": {"on_each_member's_sign": {"agree": 2, "disagree": 0}, "on_each_pair's_order": {"agree": 1, "disagree": 0}, "mean_difference": 0.22, "mean_absolute_difference_as_percent_of_the_mean_size": 11.1, "mean_absolute_difference_in_changes_between_members_as_percent_of_their_mean_size": 0.0}, "HSE06 against r²SCAN+rVV10": {"on_each_member's_sign": {"agree": 2, "disagree": 0}, "on_each_pair's_order": {"agree": 1, "disagree": 0}, "mean_difference": 0.245, "mean_absolute_difference_as_percent_of_the_mean_size": 12.3, "mean_absolute_difference_in_changes_between_members_as_percent_of_their_mean_size": 9.1}}}, {"quantity": "the rise of the vacuum level over the slab's inside, in eV", "methods_and_checks": ["r²SCAN+rVV10, on the lowest structures that a search on learned potentials and DFT's relaxations found. A mean or a change counts from the starting surface. RPBE, rev-vdW-DF2 and HSE06 are single points on the r²SCAN+rVV10 structures and lattice, and of those only rev-vdW-DF2 has dispersion. The cell keeps the untreated lattice, so a modified layer can be strained. Energies have no zero-point, thermal or spin–orbit terms, and none is a barrier. These values haven't been checked against measurements."], "members": [{"member": "F", "r²SCAN+rVV10": 0.0, "RPBE": 0.0, "rev-vdW-DF2": -0.01, "HSE06": 0.01}, {"member": "Cl", "r²SCAN+rVV10": 0.25, "RPBE": 0.25, "rev-vdW-DF2": 0.23, "HSE06": 0.26}], "agreement": {"margin": 0.03, "all methods": {"on_each_member's_sign": {"agree": 1, "disagree": 0, "too_close_to_tell": 1}, "on_each_pair's_order": {"agree": 1, "disagree": 0}}, "RPBE against r²SCAN+rVV10": {"on_each_member's_sign": {"agree": 1, "disagree": 0, "too_close_to_tell": 1}, "on_each_pair's_order": {"agree": 1, "disagree": 0}, "mean_difference": 0.0, "mean_absolute_difference_as_percent_of_the_mean_size": 0.0, "mean_absolute_difference_in_changes_between_members_as_percent_of_their_mean_size": 0.0}, "rev-vdW-DF2 against r²SCAN+rVV10": {"on_each_member's_sign": {"agree": 1, "disagree": 0, "too_close_to_tell": 1}, "on_each_pair's_order": {"agree": 1, "disagree": 0}, "mean_difference": -0.015, "mean_absolute_difference_as_percent_of_the_mean_size": 12.0, "mean_absolute_difference_in_changes_between_members_as_percent_of_their_mean_size": 4.0}, "HSE06 against r²SCAN+rVV10": {"on_each_member's_sign": {"agree": 1, "disagree": 0, "too_close_to_tell": 1}, "on_each_pair's_order": {"agree": 1, "disagree": 0}, "mean_difference": 0.01, "mean_absolute_difference_as_percent_of_the_mean_size": 8.0, "mean_absolute_difference_in_changes_between_members_as_percent_of_their_mean_size": 0.0}}}, {"quantity": "the energy to take off H₂O(g), in eV", "methods_and_checks": ["r²SCAN+rVV10. Each value is one local removal from the lowest structure that a search found, with ligands from within 5 Å. What stays behind was only relaxed, so a value is an upper bound, and can jump by several eV between members with the atom that was within reach and how well its hole heals. All the methods share those structures, so their agreement doesn't make such a jump a trend in etching. None has been checked against a measurement. RPBE, rev-vdW-DF2 and HSE06 are single points on the r²SCAN+rVV10 structures and lattice, and of those only rev-vdW-DF2 has dispersion. The cell keeps the untreated lattice, so a modified layer can be strained. Energies have no zero-point, thermal or spin–orbit terms, and none is a barrier."], "members": [{"member": "F", "note": "Bonds cut: 1 Hf–O. It had 2 of its 2 ligands already.", "r²SCAN+rVV10": 1.49, "RPBE": 0.8, "rev-vdW-DF2": 1.31, "HSE06": 1.18}, {"member": "Cl", "note": "Bonds cut: 1 Hf–O. It had 2 of its 2 ligands already. With the rest in its lowest known form it would be 1.37 eV in r²SCAN+rVV10.", "r²SCAN+rVV10": 1.49, "RPBE": 0.82, "rev-vdW-DF2": 1.33, "HSE06": 1.19}], "agreement": {"margin": 0.03, "all methods": {"on_each_member's_sign": {"agree": 2, "disagree": 0}, "on_each_pair's_order": {"agree": 0, "disagree": 0, "too_close_to_tell": 1}}, "RPBE against r²SCAN+rVV10": {"on_each_member's_sign": {"agree": 2, "disagree": 0}, "on_each_pair's_order": {"agree": 0, "disagree": 0, "too_close_to_tell": 1}, "mean_difference": -0.68, "mean_absolute_difference_as_percent_of_the_mean_size": 45.6, "mean_absolute_difference_in_changes_between_members_as_percent_of_their_mean_size": null}, "rev-vdW-DF2 against r²SCAN+rVV10": {"on_each_member's_sign": {"agree": 2, "disagree": 0}, "on_each_pair's_order": {"agree": 0, "disagree": 0, "too_close_to_tell": 1}, "mean_difference": -0.17, "mean_absolute_difference_as_percent_of_the_mean_size": 11.4, "mean_absolute_difference_in_changes_between_members_as_percent_of_their_mean_size": null}, "HSE06 against r²SCAN+rVV10": {"on_each_member's_sign": {"agree": 2, "disagree": 0}, "on_each_pair's_order": {"agree": 0, "disagree": 0, "too_close_to_tell": 1}, "mean_difference": -0.305, "mean_absolute_difference_as_percent_of_the_mean_size": 20.5, "mean_absolute_difference_in_changes_between_members_as_percent_of_their_mean_size": null}}}]}